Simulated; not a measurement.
{"formula": "La2Ni3Ru", "space_group": "R-3m", "property": "plasma frequency and Fermi velocity", "method": {"name": "r²SCAN", "program": "The DFT code and BoltzTraP2 26.3.1", "known_error": "In our tests on 28 metals, its plasma frequencies missed the measured ones by 13% in the median and were mostly too high, most of all in the magnets Fe and FeSn, at 1.7 and 2.6 times the measured."}, "notes": ["BoltzTraP2 interpolated the bands from 580 irreducible k-points. The sums over the Fermi surface are at 300 K, without spin–orbit coupling. The plasma frequency is Drude's, unscreened. All electrons are taken to have one mean free path λ, which isn't calculated. Correlations that make electrons heavier are left out."], "values": {"plasma_frequency_eV": 3.18, "rms_fermi_velocity_1e5_m_per_s": 3.23, "resistivity_times_mean_free_path_1e-16_ohm_m2": 16.2, "lowest_plasma_frequency_eV": 3.0, "highest_plasma_frequency_eV": 3.51, "resistivity_times_mean_free_path_along_best_axis_1e-16_ohm_m2": 13.1, "resistivity_times_mean_free_path_along_worst_axis_1e-16_ohm_m2": 18.4}, "structure": {"cell": {"a": 5.142, "c": 13.176}, "sites": [["La", "6c", 0, 0, 0.3755], ["Ni", "9d", 0.5, 0, 0.5], ["Ru", "3a", 0, 0, 0]], "relaxed_in": "r²SCAN", "starting_structure": "a guess, made by putting other elements into another crystal's structure, and relaxing or resizing it with learned potentials"}, "ground_state": {"method": "r²SCAN", "program": "dft", "energy_above_hull_meV_per_atom": 11, "magnetic_order": "none"}, "notes_on_the_results": {"notes": ["The plasma frequency is 3.00 eV in the ab plane and 3.51 along c, with a root mean square of 3.18. On their own k-mesh, these sums have 0.62 states per eV and atom at the Fermi level.", "The resistivity times λ is 18.4 × 10⁻¹⁶ Ω m² in the ab plane and 13.1 along c, with a harmonic mean of 16.2."]}, "run_times": {"this_property": ["r²SCAN single point with band energies, 4 runs (6 atoms, 448 k-points): from 13 s (bands at 85 k-points) to 27 s (bands at 320 k-points) on 4 vCPUs (AMD EPYC), summing to 86 s.", "r²SCAN single point with band energies (6 atoms, 448 k-points, bands at 580 k-points): 13 s on 16 vCPUs (AMD EPYC).", "BoltzTraP2, band interpolation and Boltzmann transport, 3 runs (6 atoms, 6 bands): from 4 s (231 irreducible k-points) to 6 s (580 irreducible k-points) on 4 vCPUs (AMD EPYC), summing to 15 s.", "Together these used 10 vCPU-minutes."]}}